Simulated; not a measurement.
{"material": "I4₁/amd YPO₄(100) on P6₃mc InN(10-10)", "family": "junctions of semiconductors and insulators", "design": {"substrate": "InN", "film": "YPO4", "fit": 1}, "method": "One abrupt interface between two stoichiometric slabs in vacuum, at 0 K, with the film strained to the substrate. Indices are on the axes of each space group's standard setting. Each crystal was relaxed beforehand in r²SCAN+rVV10 in VASP. The learned potential PET-MAD ranked its faces and endings, and with D3 chose the arrangement, and but for magnetic metals and some other magnets set the film's thinning and inner displacements and each slab's far face, which DFT holds as they are. r²SCAN+rVV10 in our DFT code (PAW, 480 eV, dipole correction) relaxed up to 6 Å on each side of the interface, and the same atoms of each slab alone, for up to three pairs of endings. The values are those of the pair with the highest work of separation less the cost of its two cuts, which is the potential's less what the bare slabs gain in DFT. Band edges are those of the unstrained bulk crystals in HSE06, plus any spin–orbit shift from r²SCAN in VASP, lined up by the atoms' potentials in each slab's middle, and followed to the interface along any field there.", "check_against_measurements": {"summary": "The valence offsets were compared with published measurements on 103 pairs, whatever face was measured, and the conduction offsets on 40, many of them derived from measured gaps. They were 0.91 and 0.93 eV off (root mean square). Half of the valence offsets were within 0.38 eV, but 19 missed by over 1 eV, and the worst by 3.9 eV. Sorted afterwards, those with a face that is said to be made neutral by a partly filled plane, or with a warning of a field, did no better than predicting no change, and those with a gap of over 6 eV were about 1.2 eV off. The work and the dipole are unchecked. About a fifth of the library was added after this comparison: most of its magnets, ordered alloys and semimetals, every crystal of over 24 atoms, and those with Pr, Nd or a noble gas.", "properties": {"valence offset": {"bar": "missed, with a mean error in a change of 0.92 eV, against a bar of 0.35 and 1.76 for predicting no change", "least_change_taken_as_resolved": "0.95 eV"}, "conduction offset": {"bar": "missed, with a mean error in a change of 0.70 eV, against a bar of 0.35 and 1.42 for predicting no change", "least_change_taken_as_resolved": "0.95 eV"}}}, "warnings": ["Nothing tests how far the two crystals would react in time, or whether this interface could be grown. Other faces, endings or oxygen contents can give very different values."], "caution": "Some of these results are doubtful; see the notes after them.", "substrate": {"formula": "InN", "space_group": "P6_3mc", "lattice_lengths_A": [3.54, 3.54, 5.723], "face": "(10-10)", "cells_in_the_ending": 1, "outer_planes_before_relaxing": "InN, InN at 1.0 Å", "on_the_relaxed_bare_face": "each element's outermost atom lies at a depth of 0.0 Å for N and 0.3 Å for In", "hse06_gap_eV": 0.68, "r2scan_rvv10_gap_without_spin_orbit_coupling_eV": 0.04, "spin_orbit_coupling_included": true, "bare_ionisation_energy_eV": 5.9, "bare_electron_affinity_eV": 5.22}, "film": {"formula": "YPO4", "space_group": "I4_1/amd", "lattice_lengths_A": [6.861, 6.861, 6.022], "face": "(100)", "cells_in_the_ending": 1, "outer_planes_before_relaxing": "O₂, Y₂P₂O₄ at 1.2 Å, O₂ at 2.4 Å", "on_the_relaxed_bare_face": "each element's outermost atom lies at a depth of 0.0 Å for O, 1.1 Å for P and 1.3 Å for Y", "note": "The lattice lengths are the unstrained crystal's, and the bare levels the strained film's.", "hse06_gap_eV": 7.87, "r2scan_rvv10_gap_without_spin_orbit_coupling_eV": 6.61, "spin_orbit_coupling_included": true, "bare_ionisation_energy_eV": 8.95, "bare_electron_affinity_eV": 1.08}, "fit": "1 cell of YPO₄(100) on 2 of InN(10-10), with [001] along [0001], in 40.5 Å² and 136 atoms; the film is strained by +3.2% and −5.0% in the plane and +1.6% along its normal", "values": {"valence_offset_eV": -2.24, "conduction_offset_eV": 4.95, "work_of_separation_J_per_m2": 1.65, "shortest_distance_across_A": 2.12, "interface_dipole_eV": 0.81, "alignment": "straddling (type I), with the lower conduction edge in InN and the higher valence edge in InN"}, "standard_errors": {}, "definitions": {"valence_offset_eV": "The film's valence edge less the substrate's.", "conduction_offset_eV": "The film's conduction edge less the substrate's.", "work_of_separation_J_per_m2": "The energy to part the interface into two relaxed slabs, with the film still strained.", "shortest_distance_across_A": "The shortest distance between an atom of the substrate and one of the film.", "interface_dipole_eV": "How far joining raises the film's levels against the substrate's, from where a common vacuum level puts them."}, "search": ["the learned potential PET-MAD, with D3's dispersion, relaxed 32 placings, and has a work of separation of 1.58 J/m² for this one", "InN ends, before relaxing and in one cell of its face, in InN, InN at 1.0 Å", "YPO₄ ends, before relaxing and in one cell of its face, in O₂, Y₂P₂O₄ at 1.2 Å, O₂ at 2.4 Å"], "other_endings": [], "bonding": "shortest distance across 2.12 Å (O–In, the film's atom first); contacts within 1.17 times their covalent radii and 0.7 Å of both atoms' shortest: O–In 4.9 per nm² at 2.12–2.14 Å, Y–N 4.9 per nm² at 2.52–2.64 Å", "structure": {"cell_A": [[0.0, 5.723, 0.0], [-7.081, 0.0, 0.0], [0.0, 0.0, 57.6]], "symbols": "In N In N In N In N In N In N In N In N In N In N In N In N In N In N In N In N In N In N In N In N In N In N In N In N In N In N In N In N In N In N In N In N O O Y Y P P O O O O O O O O Y Y P P O O O O O O O O Y Y P P O O O O O O O O Y Y P P O O O O O O O O Y Y P P O O O O O O O O Y Y P P O O O O O O", "substrate_atoms": 64, "positions_from_the_learned_potential_A": [[-1.77, 5.55, 7.15], [-1.77, 3.54, 6.86], [-3.54, 2.88, 7.79], [-3.54, 0.72, 7.87], [-0.0, 5.71, 9.97], [-0.0, 3.56, 9.91], [-1.77, 2.89, 10.92], [-1.77, 0.71, 10.93], [-1.77, 0.01, 12.98], [-1.77, 3.57, 12.98], [-3.54, 2.87, 14.0], [-3.54, 0.7, 14.0], [-0.0, 0.01, 16.05], [-0.0, 3.57, 16.05], [-1.77, 2.87, 17.07], [-1.77, 0.7, 17.07], [-1.77, 0.01, 19.11], [-1.77, 3.57, 19.11], [-3.54, 2.87, 20.13], [-3.54, 0.7, 20.13], [-0.0, 0.01, 22.18], [-0.0, 3.57, 22.18], [-1.77, 2.87, 23.2], [-1.77, 0.7, 23.2], [-1.77, 0.04, 25.28], [-1.77, 3.59, 25.21], [-3.55, 2.88, 26.16], [-3.54, 0.72, 26.34], [-0.01, 0.02, 28.46], [-7.05, 3.6, 28.19], [-1.77, 2.78, 28.9], [-1.77, 0.76, 29.49], [-5.31, 5.55, 7.15], [-5.31, 3.54, 6.86], [-0.0, 2.88, 7.79], [-0.0, 0.72, 7.87], [-3.54, 5.71, 9.97], [-3.54, 3.56, 9.91], [-5.31, 2.89, 10.92], [-5.31, 0.71, 10.93], [-5.31, 0.01, 12.98], [-5.31, 3.57, 12.98], [-7.08, 2.87, 14.0], [-7.08, 0.7, 14.0], [-3.54, 0.01, 16.05], [-3.54, 3.57, 16.05], [-5.31, 2.87, 17.07], [-5.31, 0.7, 17.07], [-5.31, 0.01, 19.11], [-5.31, 3.57, 19.11], [-7.08, 2.87, 20.13], [-7.08, 0.7, 20.13], [-3.54, 0.01, 22.18], [-3.54, 3.57, 22.18], [-5.31, 2.87, 23.2], [-5.31, 0.7, 23.2], [-5.31, 0.04, 25.28], [-5.31, 3.6, 25.2], [-7.07, 2.88, 26.16], [-7.08, 0.72, 26.34], [-3.53, 0.02, 28.46], [-3.57, 3.6, 28.19], [-5.31, 2.71, 29.04], [-5.31, 0.65, 29.53], [-5.29, 0.45, 50.74], [-1.75, 0.99, 50.74], [-1.75, 2.81, 49.46], [-5.29, 4.36, 49.47], [-5.29, 1.45, 49.6], [-1.75, 5.72, 49.6], [-6.5, 2.41, 49.62], [-0.54, 4.76, 49.62], [-4.08, 2.41, 49.62], [-2.96, 4.76, 49.62], [-1.76, 0.85, 48.3], [-5.29, 0.59, 48.3], [-1.75, 3.36, 47.25], [-5.29, 3.8, 47.25], [-5.29, 0.02, 46.04], [-1.75, 1.42, 46.04], [-1.75, 4.3, 46.04], [-5.29, 2.87, 46.04], [-2.98, 5.21, 46.03], [-4.06, 1.96, 46.03], [-0.52, 5.22, 46.04], [-6.52, 1.95, 46.04], [-5.3, 3.79, 44.82], [-1.75, 3.37, 44.82], [-5.29, 0.52, 43.77], [-1.76, 0.93, 43.77], [-1.75, 2.87, 42.55], [-5.29, 4.3, 42.55], [-5.29, 1.44, 42.55], [-1.75, 0.0, 42.55], [-6.52, 2.36, 42.55], [-0.52, 4.81, 42.55], [-4.07, 2.36, 42.55], [-2.98, 4.8, 42.55], [-1.76, 0.93, 41.33], [-5.29, 0.51, 41.33], [-1.75, 3.38, 40.28], [-5.3, 3.79, 40.28], [-5.29, 0.01, 39.06], [-1.75, 1.44, 39.06], [-1.75, 4.3, 39.06], [-5.29, 2.86, 39.06], [-2.98, 5.22, 39.06], [-4.06, 1.95, 39.06], [-0.53, 5.22, 39.06], [-6.52, 1.94, 39.06], [-5.3, 3.79, 37.84], [-1.75, 3.37, 37.84], [-5.29, 0.52, 36.8], [-1.76, 0.93, 36.8], [-1.75, 2.86, 35.59], [-5.29, 4.31, 35.59], [-5.29, 1.44, 35.57], [-1.75, 0.0, 35.57], [-6.52, 2.36, 35.57], [-0.53, 4.81, 35.58], [-4.07, 2.36, 35.57], [-2.98, 4.8, 35.58], [-1.76, 0.92, 34.35], [-5.29, 0.51, 34.35], [-1.75, 3.35, 33.34], [-5.3, 3.82, 33.34], [-5.3, 0.0, 31.98], [-1.76, 1.4, 32.05], [-1.75, 4.31, 32.15], [-5.3, 2.83, 32.19], [-2.99, 5.21, 32.13], [-4.06, 1.92, 32.15], [-0.52, 5.22, 32.12], [-6.53, 1.92, 32.15], [-5.3, 3.73, 30.93], [-1.75, 3.37, 30.94]], "relaxed_positions_A": [[-1.77, 5.55, 7.15], [-1.77, 3.54, 6.86], [-3.54, 2.88, 7.79], [-3.54, 0.72, 7.87], [-0.0, 5.71, 9.97], [-0.0, 3.56, 9.91], [-1.77, 2.89, 10.92], [-1.77, 0.71, 10.93], [-1.77, 0.01, 12.98], [-1.77, 3.57, 12.98], [-3.54, 2.87, 14.0], [-3.54, 0.7, 14.0], [0.0, 0.01, 16.05], [0.0, 3.57, 16.05], [-1.77, 2.87, 17.07], [-1.77, 0.7, 17.07], [-1.77, 0.01, 19.11], [-1.77, 3.57, 19.11], [-3.54, 2.87, 20.13], [-3.54, 0.7, 20.13], [0.0, 0.01, 22.18], [0.0, 3.57, 22.18], [-1.77, 2.87, 23.2], [-1.77, 0.7, 23.2], [-1.77, 0.04, 25.28], [-1.77, 3.59, 25.22], [-3.55, 2.88, 26.17], [-3.54, 0.71, 26.34], [-0.0, 0.01, 28.47], [-7.04, 3.6, 28.19], [-1.77, 2.77, 28.9], [-1.77, 0.75, 29.5], [-5.31, 5.55, 7.15], [-5.31, 3.54, 6.86], [0.0, 2.88, 7.79], [-0.0, 0.72, 7.87], [-3.54, 5.71, 9.97], [-3.54, 3.56, 9.91], [-5.31, 2.89, 10.92], [-5.31, 0.71, 10.93], [-5.31, 0.01, 12.98], [-5.31, 3.57, 12.98], [-7.08, 2.87, 14.0], [-7.08, 0.7, 14.0], [-3.54, 0.01, 16.05], [-3.54, 3.57, 16.05], [-5.31, 2.87, 17.07], [-5.31, 0.7, 17.07], [-5.31, 0.01, 19.11], [-5.31, 3.57, 19.11], [-7.08, 2.87, 20.13], [-7.08, 0.7, 20.13], [-3.54, 0.01, 22.18], [-3.54, 3.57, 22.18], [-5.31, 2.87, 23.2], [-5.31, 0.7, 23.2], [-5.31, 0.04, 25.28], [-5.31, 3.6, 25.2], [-7.07, 2.88, 26.17], [-7.08, 0.71, 26.34], [-3.53, 0.01, 28.47], [-3.57, 3.6, 28.19], [-5.31, 2.71, 29.05], [-5.31, 0.65, 29.54], [-5.3, 0.45, 50.75], [-1.75, 0.99, 50.75], [-1.76, 2.81, 49.47], [-5.3, 4.36, 49.47], [-5.29, 1.45, 49.61], [-1.75, 5.72, 49.61], [-6.51, 2.41, 49.62], [-0.54, 4.76, 49.62], [-4.08, 2.41, 49.62], [-2.96, 4.76, 49.63], [-1.76, 0.85, 48.3], [-5.29, 0.59, 48.3], [-1.75, 3.37, 47.26], [-5.3, 3.8, 47.26], [-5.29, 0.02, 46.05], [-1.76, 1.42, 46.05], [-1.75, 4.3, 46.04], [-5.3, 2.87, 46.04], [-2.98, 5.21, 46.04], [-4.07, 1.96, 46.04], [-0.52, 5.22, 46.04], [-6.52, 1.95, 46.04], [-5.3, 3.79, 44.82], [-1.75, 3.38, 44.82], [-5.29, 0.52, 43.77], [-1.76, 0.93, 43.77], [-1.75, 2.87, 42.55], [-5.29, 4.3, 42.55], [-5.29, 1.44, 42.55], [-1.75, 0.0, 42.55], [-6.52, 2.36, 42.55], [-0.52, 4.81, 42.55], [-4.07, 2.36, 42.55], [-2.98, 4.8, 42.55], [-1.76, 0.93, 41.34], [-5.29, 0.51, 41.34], [-1.75, 3.38, 40.29], [-5.3, 3.79, 40.29], [-5.29, 0.01, 39.07], [-1.75, 1.44, 39.07], [-1.75, 4.31, 39.07], [-5.29, 2.86, 39.07], [-2.98, 5.22, 39.07], [-4.06, 1.95, 39.07], [-0.53, 5.23, 39.07], [-6.52, 1.94, 39.07], [-5.3, 3.79, 37.85], [-1.75, 3.38, 37.85], [-5.29, 0.52, 36.8], [-1.76, 0.93, 36.8], [-1.75, 2.86, 35.59], [-5.3, 4.31, 35.6], [-5.29, 1.44, 35.57], [-1.76, -0.0, 35.58], [-6.52, 2.36, 35.58], [-0.53, 4.8, 35.59], [-4.07, 2.37, 35.57], [-2.98, 4.8, 35.59], [-1.76, 0.92, 34.36], [-5.29, 0.51, 34.35], [-1.76, 3.35, 33.34], [-5.3, 3.82, 33.34], [-5.3, -0.0, 31.97], [-1.76, 1.4, 32.06], [-1.76, 4.3, 32.15], [-5.3, 2.83, 32.19], [-2.99, 5.21, 32.12], [-4.07, 1.92, 32.15], [-0.53, 5.21, 32.12], [-6.53, 1.92, 32.15], [-5.3, 3.73, 30.93], [-1.76, 3.37, 30.94]], "largest_force_eV_per_A": 0.028}, "notes_on_the_results": {"warnings": ["r²SCAN all but closes InN's gap, so its edges are less sure.", "In the slab of YPO₄, the elements' potentials have shifted from the bulk's by amounts that differ by 0.26 eV, and their mean places its edges."]}, "run_times": ["structure search with the learned potential PET-MAD and D3 (136 atoms): 461 s on 16 vCPUs (AMD EPYC).", "r²SCAN+rVV10 potentials and edges of a bulk crystal in our DFT code, 2 runs (4 to 12 atoms): 4 to 15 s each on 16 vCPUs (AMD EPYC, Intel Xeon).", "HSE06 band edges of a bulk crystal in our DFT code, 2 runs (4 to 12 atoms): 6 to 9 s each on 16 vCPUs (AMD EPYC).", "r²SCAN+rVV10 relaxation of a slab in our DFT code, 3 runs (64 to 136 atoms): 67 to 176 s each on 16 vCPUs (AMD EPYC).", "r²SCAN+rVV10 single point of a slab in our DFT code, 3 runs (64 to 136 atoms): 26 to 177 s each on 16 vCPUs (AMD EPYC)."]}